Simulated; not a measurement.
{"reaction": "CuCp + HI → CuHCpI", "what": "Oxidative addition in the gas: the metal inserts into the I–H bond of HI.", "abbreviations": {"Cp": "cyclopentadienyl, C5H5"}, "about": "One reaction of two uncharged molecules in the gas. The first is a precursor for atomic layer or chemical vapour deposition, a fragment of one or the product of its earlier exchanges, and the other a co-reactant, etchant, by-product or radical that it may meet. Such reactions run where doses overlap, and are only analogues of those on a surface. The reaction was listed by rule, so the same pair may react faster in another way, and its molecules may never have been made. Each is taken as a monomer, though some, such as BH3 and many of Al's, dimerise. Formulas show which atoms are joined, and no multiple bonds.", "method": {"program": "PySCF 2.15.1, in Gaussian basis sets with density fitting. Elements beyond Kr have scalar-relativistic core potentials, and lighter ones no relativity.", "search": "The learned potential OrbMol-v2 searched each molecule's shapes, conformers and spins. It sought the path from random guesses with the bonds half made, and by drawing the free molecules together, and followed each saddle down on both sides. Isomers of one complex are taken to interconvert freely.", "structures": "The lowest few forms of each molecule and the lowest path's saddles were relaxed in ωB97X-D3(BJ), in def2-TZVP with def2-SVP on C and H. So were that path's intermediates, and the reactants' complex and the deepest one where the potential binds them by over 34 kJ/mol, in one whole spin. That functional also gave the harmonic vibrations (by finite differences), the dipoles, the Mayer bond orders and the Hirshfeld charges, whose free atoms are spherical, spin-restricted Hartree–Fock ones.", "energies": "Single points on those structures in def2-TZVPD, with no counterpoise correction. ωB97M-V is the main method, and each molecule has the spin that is lowest in it. Open shells are unrestricted, and so is a singlet saddle, pair's complex or molecule with a partly filled d shell, where ωB97X-D3(BJ) finds that lower. Those states were tested for stability only in that functional, from which the others start. The d⁰ molecules of Cr, Ru and Os were tested too, unless a doubt says otherwise, but are taken as open shells only where all four functionals prefer that by 8 kJ/mol or more, since exact exchange favours it. Other singlet molecules are restricted and untested. r²SCAN has no exact exchange, and usually puts barriers too low. Spin–orbit coupling is left out, but for the levels of free O, OH and halogen atoms, which are from separate first-order PBE0 runs in our DFT code.", "CCSD(T)": "On restricted Hartree–Fock orbitals with a frozen core, in def2-TZVPP, plus MP2's change on going to def2-QZVPP. It isn't extrapolated to a complete basis. Transition metals' outer s and p shells, and the d shells of Ga to Br and In to I, are correlated in these valence bases with no counterpoise correction, which overbinds their saddles and complexes (by up to 26 kJ/mol, or 39%, in a few tests in MP2).", "thermal_terms": "Ideal gases at 1 bar, of rigid rotors with unscaled harmonic vibrations, each in one conformer. The entropy of modes under about 100 cm⁻¹ is damped by Grimme's formula. All the methods share these terms."}, "known_errors": ["Against measurements on small molecules, ωB97M-V missed three of our five marks. Its reaction enthalpies are off by 7 kJ/mol on average (8%) in 27 cases with no transition metal, which passed, and by 20 (24%) in 14 with one, which missed. Its 16 rates of abstraction are off threefold on average, which passed. Its 12 other rates are off twentyfold, and their changes between like cases by 106%, which missed. The worst are its only two of transition metals: Ti(NMe2)4 with NH3 is ten million times too slow, for no known reason, and Fe(CO)4 with H2, which changes spin, 20,000 times too fast. Its 20 activation energies are off by 7 kJ/mol (42%), which missed. In that order CCSD(T), which lacks that Ti case, is off by 6%, 16%, elevenfold, eightfold and 21%. Four more cases have no calculated rate. Nearly all the rates are of silanes and germanes, and none is of Mo, W, Ru, Rh or Ir, nor of an exchange between centres, a silylation, an addition to an oxo or a transfer of O.", "In 47 random cases with a rate, most of them small, a separate search from other random starts gave one over ten times higher in 1 (2%), by 300,000 times, and over ten times lower in 2.", "DFT refines only the potential's lowest saddle for a stage, unless that fails. "], "caution": "Some of these results are doubtful; see the notes after them.", "molecules": {"CuCp": {"spin": "singlet", "charges_e": ["Cu +0.42"], "dipole_D": 2.8, "symmetry_number": 5}, "HI": {"spin": "singlet", "reacting_bonds": ["I–H 1.61 Å, order 0.99"], "charges_e": ["I -0.06"], "dipole_D": 0.51, "symmetry_number": 1}, "CuHCpI": {"spin": "triplet", "reacting_bonds": ["Cu–I 2.42 Å, order 0.97", "Cu–H 1.55 Å, order 0.75"], "charges_e": ["Cu +0.35"], "dipole_D": 6.26, "symmetry_number": 1}}, "the_parted_bond_in_the_product": "I–H 3.29 Å, order 0.04", "reaction_enthalpy_at_298_K_kJ_mol": {"ωB97M-V": 59.8, "PW6B95-D3(BJ)": 42.4, "PBE0-D3(BJ)": 21.7, "r²SCAN-D4": -38.9, "CCSD(T)": 69.9, "range": "108.8 kJ/mol, 234% of their mean size", "signs": "differ"}, "of_which_zero_point_kJ_mol": -2.7, "reaction_entropy_at_298_K_J_mol_K": -89.8, "ωB97M-V_reaction_free_energy_at_1_bar_kJ_mol": {"100 °C": 94.3, "200 °C": 104.4, "300 °C": 114.6, "400 °C": 124.7}, "paths": [{"whole_spin": "singlet", "tries": 296, "path": "None was found, which doesn't show that the reaction is slow.", "lowest_complexes_found": [{"what": "the reactants' complex", "enthalpy_over_the_free_reactants_at_298_K_kJ_mol": {"ωB97M-V": -82.4, "PW6B95-D3(BJ)": -86.6, "PBE0-D3(BJ)": -93.1, "r²SCAN-D4": -112.2, "range": "29.8 kJ/mol, 32% of their mean size", "signs": "agree"}, "entropy_at_298_K_J_mol_K": -103.0, "parting": ["I–H 1.61 Å, order 0.95"], "forming": ["Cu–I 2.44 Å, order 0.61", "Cu–H 3.17 Å, order 0.00"], "charge_on_the_first_reactants_atoms_e": -0.16}]}, {"whole_spin": "triplet", "tries": 72, "path": "The lowest found, which DFT didn't confirm whole, so it has no rate. A lower one may exist.", "stages": [{"no_way_in": "The potential has a fall into the product, but in ωB97X-D3(BJ) that starts 172 kJ/mol above the free reactants in their lowest states, so it says nothing of their barrier."}]}], "doubts": ["Some of these results are doubtful; see the notes after them."], "notes_on_the_results": {"caution": ["No singlet minimum was found for CuHCpI. In ωB97X-D3(BJ) every such start rearranged, the best to a form at least 295 kJ/mol lower, in which a new C–H bond has formed and a ligand has left the Cu. So the values below are for a high-lying triplet, and not for what the pair would really form."], "doubts": ["CCSD(T) is unsure for CuHCpI, whose T1 diagnostic is 0.059.", "In ωB97X-D3(BJ) CuHCpI has a singlet form at least 295 kJ/mol lower, in which a new C–H bond has formed and a ligand has left the Cu, so it may not last."]}, "run_times": ["search over shapes, conformers and spins, with the learned potential OrbMol-v2, 3 runs (2 to 13 atoms): 7 to 70 s each on 4 vCPUs (AMD EPYC, Intel Xeon).", "ωB97X-D3(BJ) relaxations and vibrations, and single points in four functionals, in PySCF, 2 runs (11 to 13 atoms): 240 to 1,937 s each on 8 vCPUs (AMD EPYC).", "ωB97X-D3(BJ) relaxations and vibrations, and single points in four functionals, in PySCF (2 atoms): 11 s on 4 vCPUs (AMD EPYC).", "search for a reaction's path, with the learned potential OrbMol-v2, 3 runs (13 atoms): 257 to 699 s each on 16 vCPUs (AMD EPYC).", "ωB97X-D3(BJ) relaxation of a complex, its vibrations, and single points in four functionals, in PySCF (13 atoms): 788 s on 8 vCPUs (AMD EPYC).", "ωB97X-D3(BJ) single points along a path, in PySCF (13 atoms): 1,304 s on 8 vCPUs (AMD EPYC).", "CCSD(T) in a triple-zeta basis, and MP2 in that and a quadruple-zeta one, in PySCF (11 atoms): 1,173 s on 16 vCPUs (AMD EPYC).", "CCSD(T) in a triple-zeta basis, and MP2 in that and a quadruple-zeta one, in PySCF (2 atoms): 5 s on 4 vCPUs (AMD EPYC).", "ωB97X-D3(BJ) relaxations and vibrations, and single points in four functionals, in PySCF (13 atoms): 2,203 s on 16 vCPUs (Intel Xeon).", "CCSD(T) in a triple-zeta basis, and MP2 in that and a quadruple-zeta one, in PySCF (13 atoms): 19,048 s on 32 vCPUs (AMD EPYC)."]}